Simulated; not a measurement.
{"formula": "La4Pd2Sn5", "space_group": "C2/m", "property": "Bader charges", "method": {"name": "r²SCAN, with Bader's analysis of the density", "program": "our DFT code", "known_error": "In our tests on over 100 crystals, our DFT code's and VASP's mean charges of an element differed by 0.01 e in the median, and by about 0.3 e at most, in perchlorates, where our DFT code's match a calculation with all the electrons."}, "notes": ["Sites are numbered by element in the order of the structure's list, and are given only where an element's atoms differ by 0.05 e or more.", "A Bader charge is not an oxidation state: in a salt it's usually smaller, and in an alloy it also counts how the atoms share the space.", "Our own script averages the atoms' charges, and gives any maximum of the density on a bond between two like atoms of a non-metal or metalloid to those atoms.", "Electrons between the atoms, as in an electride, count as an atom's unless the density has a maximum there.", "The values leave out spin–orbit coupling."], "values": {"mean_charges_e": {"La": 1.41, "Pd": -0.97, "Sn": -0.74}, "charges_of_unlike_sites_e": {"Sn1": -0.56, "Sn2": -0.39, "Sn3": -1.17}, "mean_basin_volumes_Å3": {"La": 25.3, "Pd": 22.0, "Sn": 31.5}}, "structure": {"cell": {"a": 14.734, "b": 4.703, "c": 11.284, "beta": 129.23}, "sites": [["La", "4i", 0.0647, 0, 0.7249], ["La", "4i", 0.3317, 0, 0.7147], ["Pd", "4i", 0.2333, 0, 0.1392], ["Sn", "2a", 0, 0, 0], ["Sn", "4i", 0.3566, 0, 0.0273], ["Sn", "4i", 0.3785, 0, 0.452]], "relaxed_in": "r²SCAN", "starting_structure": "a guess, made by putting other elements into another crystal's structure, and relaxing or resizing it with learned potentials"}, "ground_state": {"method": "r²SCAN", "program": "our DFT code", "energy_above_hull_meV_per_atom": 0, "magnetic_order": "none"}, "run_times": {"this_property": ["Our DFT code, r²SCAN single point with Bader charges (11 atoms, 375 k-points): 22 s on 16 vCPUs (AMD EPYC)."]}}